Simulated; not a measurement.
{"formula": "Ge4Te9", "space_group": "Pca2_1", "property": "effective masses", "method": {"name": "r²SCAN+rVV10 without spin–orbit coupling or phonons, as the bare bands' conductivity masses, averaged over each edge's carriers at 300 K", "program": "The DFT code and BoltzTraP2 26.3.1", "known_error": "In our tests against HSE06 with spin–orbit coupling, r²SCAN's mean masses were 8% off for the electrons of 12 semiconductors and 13% off for the holes of nine, which were mostly too light."}, "notes": ["The layers lie in the ab plane.", "A carrier's mass is the harmonic mean over directions.", "The distance to the next band is the least at one k-point, among the states within 0.1 eV of the edge.", "Spin–orbit coupling on its heavy atoms can change the masses markedly.", "The remaining notes are on the crystal's structure and ground state.", "Without spin–orbit coupling, a narrow gap in r²SCAN+rVV10 of a compound of Sb, Te, Hg or Tl can be too wide as well as too narrow."], "structure": {"cell": {"a": 19.344, "b": 7.645, "c": 12.59}, "sites": [["Ge", "4a", 0.0433, 0.1729, -0.0039], ["Ge", "4a", 0.1449, 0.6831, 0.5], ["Ge", "4a", 0.1677, 0.809, 0.0788], ["Ge", "4a", 0.2274, 0.3057, 0.0571], ["Te", "4a", 0.012, 0.3354, 0.1727], ["Te", "4a", 0.041, 0.8341, 0.0175], ["Te", "4a", 0.0531, 0.7675, 0.3571], ["Te", "4a", 0.1121, 0.8465, 0.674], ["Te", "4a", 0.1485, 0.2935, 0.8908], ["Te", "4a", 0.1413, 0.3435, 0.5265], ["Te", "4a", 0.1751, 0.5269, 0.1933], ["Te", "4a", 0.2165, 0.0565, 0.1977], ["Te", "4a", 0.2396, 0.7687, 0.9091]], "relaxed_in": "r²SCAN+rVV10", "starting_structure": "a guess, made by putting other elements into another crystal's structure, and relaxing or resizing it with learned potentials"}, "values": {"electron_mass_mₑ": 0.8, "electron_masses_by_direction_mₑ": {"along a": 0.39, "along c": 1.6, "along b": 1.7}, "electron_mass_within_layers_mₑ": 0.64, "electron_density_of_states_mass_mₑ": 0.97, "effective_density_of_conduction_states_at_300_K_per_cm3": 2.4e+19, "conduction_bottom_at": "Γ", "distance_to_the_next_conduction_band_eV": 0.07, "hole_mass_mₑ": 1.1, "hole_masses_by_direction_mₑ": {"along b": 0.56, "along a": 1.9, "along c": 2.5}, "hole_mass_within_layers_mₑ": 0.86, "hole_density_of_states_mass_mₑ": 1.6, "effective_density_of_valence_states_at_300_K_per_cm3": 5.2e+19, "valence_top_at": "Γ", "distance_to_the_next_valence_band_eV": 0.0}, "ground_state": {"method": "r²SCAN+rVV10", "program": "dft", "energy_above_hull_meV_per_atom": 24, "magnetic_order": "none"}, "run_times": {"this_property": ["r²SCAN+rVV10 single point with band energies, 7 runs (52 atoms, 12 k-points): from 40 s (bands at 1 k-point) to 29 min (bands at 320 k-points) on 16 vCPUs, summing to 83 min.", "BoltzTraP2, band interpolation and Boltzmann transport (52 atoms, 18 bands, 455 irreducible k-points): 6 s on 4 vCPUs (AMD EPYC).", "Together these used 22 vCPU-hours."]}}